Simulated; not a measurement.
{"property": "how strain changes a point defect's energies", "host": "wurtzite AlN", "formula": "AlN", "defect": "Si on a site of N", "symbol": "Si_N", "method": "Plane-wave PAW DFT, in a supercell of 300 sites with one k-point at Γ, Gaussian smearing of 0.01 eV and no symmetry, at 0 K and without vibrations, dispersion or spin–orbit coupling. Each charge starts from its own lowest site, structure and spin, which a search of many sites, rebonded shapes and random moves had found in r²SCAN and HSE06, without strain. HSE06 relaxed the atoms to 0.005 eV/Å without strain, and to 0.01 at each strain of the series. DD-r²SCAN and r²SCAN each moved the atoms again, without strain. Each method has its own lattice and elastic constants, and its cutoff's middle is 510 eV in HSE06, 570 eV in DD-r²SCAN and 570 eV in r²SCAN. DD-r²SCAN is a dielectric-dependent global hybrid on r²SCAN, whose 23.6% of exact exchange is the inverse of r²SCAN's optical permittivity. G₀W₀ gives only the slope of the host's gap, on r²SCAN's orbitals and lattice and among 6×6×2 k-points, and warned that its gap or screening isn't converged. Each relaxed cell was searched for lower electronic states, with an open shell's net spin held. A strained one starts from the unstrained structure and magnetic order, so another form may come lower under strain. Dipoles come from the stress less the perfect supercell's, averaged over the defect's own symmetry. Charged formation energies have Kumagai and Oba's correction, with r²SCAN's static permittivity and its slope in the strain. Their dipoles take the band edge's own slope, in place of the program's estimated offset.", "known_error": "Against measurements, and as a share of their mean size, HSE06 missed the volumes of 12 dopants in Si, Ge, GaAs and diamond by 20% on average, the pressure shifts of 16 levels in Si, Ge, GaAs and InP by 19%, and the traceless dipoles of 6 defects in Si and diamond by 26%, with every clear sign right. Most of those levels' shifts are largely the band's own. No other host was checked, and so no oxide or nitride.", "definitions": "Strain and stress are positive in tension. The conventional cell's a lies along x and its b in the plane of x and y, and tensors are listed as xx, yy, zz, yz, xz and xy. The elastic dipole is minus the formation energy's slope in the strain, with the atoms' chemical potentials fixed. The relaxation volume is that energy's slope in the pressure, where 1 Å³ is 6.24 meV/GPa. It's the crystal's change of volume at a fixed number of sites. An atom's listed neighbours are only its nearest, and may leave out bonds that are over about a tenth longer. A charged defect's values depend on where its electrons go, and have the Fermi level tied to the valence band's top unless they name the conduction band. Where a strain splits either edge, dipoles and slopes take its mean, while the series takes the highest valence state and the lowest conduction one. Under biaxial strain the crystal is a film on the named plane with a free face, and under uniaxial stress a bar along the named direction with free sides, both by linear elasticity. Slopes are for the printed orientation under each equivalent plane or direction. The series takes at each sign the one that lowers the energy most, as if the defect could turn. Each charge is oriented and turned by itself, so the difference of two charges' printed slopes needn't be a level's. The values hold only for the printed form and its copies under the host's symmetry. Any form on an unlike site or along an unlike bond (basal instead of along c, or the reverse) wasn't strained, though it can lie close in energy and have slopes of the other sign.", "notes": ["By the search it can also take the charge +2 and +5, at which it wasn't strained.", "At a biaxial strain of +1% in HSE06, the charge 0 may have changed its form, as its energy is 19 meV lower than the stresses account for."], "host_crystal": {"space_group": "P6_3mc", "a_b_c_Å": {"HSE06": [3.105, 3.105, 4.968], "DD-r²SCAN": [3.094, 3.094, 4.951], "r²SCAN": [3.107, 3.107, 4.979]}, "volume_per_atom_Å3": {"HSE06": 10.37, "DD-r²SCAN": 10.26, "r²SCAN": 10.41}, "bulk_modulus_GPa": {"HSE06": 212, "DD-r²SCAN": 220, "r²SCAN": 210}, "elastic_constants_in_HSE06_GPa": {"C11": 406, "C12": 140, "C13": 110, "C33": 381, "C44": 123, "C66": 133}, "band_gap_eV": {"HSE06": 5.62, "DD-r²SCAN": 6.79, "r²SCAN": 4.91}, "gap_under_pressure_meV_per_GPa": {"HSE06": 43.7, "DD-r²SCAN": 43.8, "r²SCAN": 42.1, "G₀W₀": 47.5}, "dipole_to_add_per_unit_charge_for_the_conduction_band_in_HSE06_eV": [12.2, 12.2, 4.4, 0.0, 0.0, 0.0]}, "states": [{"charge": 1, "net_spin_μB": 2, "structure_in_HSE06": {"point_group_within_0.04_Å": "m", "in_words": "One Si has 4 Al at 2.26 to 2.41 Å, and lies 0.18 Å from a site of N, which in the perfect crystal has 4 neighbours at a mean 1.89 Å. The host's other largest moves are Al by 0.69 Å, Al by 0.35 Å, Al by 0.35 Å and Al by 0.35 Å. The largest moments, in μB, are 0.82 on Si, 0.14 on Al, 0.13 on Al and 0.13 on Al.", "nearest_atoms_Å": ["Si 0.00 0.00 0.00", "Al 0.01 -2.10 0.84", "Al 1.80 1.15 0.89", "Al -1.79 1.15 0.89", "Al 0.00 0.01 -2.41"]}, "Bader_charges_and_volumes_in_HSE06": "Si -1.61 e and 25.1 Å³; the perfect host's Al +2.48 e and 3.7 Å³; the perfect host's N -2.48 e and 17.0 Å³", "elastic_dipole_eV": {"HSE06": [16.8, 24.3, 23.4, 1.0, 0.0, 0.0], "DD-r²SCAN": [17.5, 25.4, 23.9, 0.9, 0.0, 0.0], "r²SCAN": [17.0, 24.4, 23.9, 1.5, 0.0, 0.0]}, "relaxation_volume_Å3": {"HSE06": 16.4, "DD-r²SCAN": 16.3, "r²SCAN": 16.7}, "relaxation_volume_with_the_Fermi_level_at_the_conduction_band_Å3": {"HSE06": 23.4, "DD-r²SCAN": 23.3, "r²SCAN": 23.5}, "slopes_of_the_formation_energy": {"meV_per_%_of_biaxial_strain": {"(0 0 1)": {"HSE06": -277, "DD-r²SCAN": -295, "r²SCAN": -283}}, "meV_per_%_of_strain_under_uniaxial_stress": {"[1 0 0]": {"HSE06": -50, "DD-r²SCAN": -54, "r²SCAN": -53}, "[1 1 0], [0 1 0]": {"HSE06": -123, "DD-r²SCAN": -130, "r²SCAN": -125}}}}, {"charge": 0, "net_spin_μB": 1, "structure_in_HSE06": {"point_group_within_0.04_Å": "m", "in_words": "One Si has 4 Al at 2.23 to 2.27 Å, and lies on a site of N, which in the perfect crystal has 4 neighbours at a mean 1.89 Å. The host's other largest moves are Al by 0.46 Å, Al by 0.34 Å, Al by 0.34 Å and Al by 0.33 Å. The largest moments, in μB, are 0.41 on Si and 0.11 on Al.", "nearest_atoms_Å": ["Si 0.00 0.00 0.00", "Al -0.07 -2.08 0.80", "Al 1.77 1.12 0.80", "Al 0.03 -0.01 -2.26", "Al -1.81 1.06 0.86"]}, "Bader_charges_and_volumes_in_HSE06": "Si -2.19 e and 26.4 Å³", "elastic_dipole_eV": {"HSE06": [21.6, 24.7, 24.8, 0.8, -1.3, 2.7], "DD-r²SCAN": [22.4, 25.7, 25.7, 0.7, -1.2, 2.9], "r²SCAN": [22.3, 25.1, 24.0, 1.1, -1.8, 2.4]}, "relaxation_volume_Å3": {"HSE06": 18.0, "DD-r²SCAN": 17.9, "r²SCAN": 18.2}, "slopes_of_the_formation_energy": {"meV_per_%_of_biaxial_strain": {"(0 0 1)": {"HSE06": -320, "DD-r²SCAN": -335, "r²SCAN": -342}}, "meV_per_%_of_strain_under_uniaxial_stress": {"[1 0 0], [0 1 0]": {"HSE06": -94, "DD-r²SCAN": -98, "r²SCAN": -104}, "[1 1 0]": {"HSE06": -153, "DD-r²SCAN": -162, "r²SCAN": -158}}}}, {"charge": -1, "net_spin_μB": 0, "structure_in_HSE06": {"point_group_within_0.1_Å": "3m", "in_words": "One Si has 4 Al at 2.19 to 2.23 Å, and lies on a site of N, which in the perfect crystal has 4 neighbours at a mean 1.89 Å. The host's other largest moves are Al by 0.34 Å, Al by 0.30 Å, Al by 0.30 Å and Al by 0.30 Å.", "nearest_atoms_Å": ["Si 0.00 0.00 0.00", "Al 0.00 -2.08 0.71", "Al 1.80 1.04 0.71", "Al -1.80 1.04 0.71", "Al 0.00 0.00 -2.23"]}, "Bader_charges_and_volumes_in_HSE06": "Si -2.76 e and 27.8 Å³", "elastic_dipole_eV": {"HSE06": [30.4, 30.4, 18.8, 0.0, 0.0, 0.0], "DD-r²SCAN": [31.7, 31.7, 19.3, 0.0, 0.0, 0.0], "r²SCAN": [30.5, 30.5, 18.2, 0.0, 0.0, 0.0]}, "relaxation_volume_Å3": {"HSE06": 19.7, "DD-r²SCAN": 19.6, "r²SCAN": 19.7}, "relaxation_volume_with_the_Fermi_level_at_the_conduction_band_Å3": {"HSE06": 12.7, "DD-r²SCAN": 12.6, "r²SCAN": 13.0}, "slopes_of_the_formation_energy": {"meV_per_%_of_biaxial_strain": {"(0 0 1)": {"HSE06": -499, "DD-r²SCAN": -524, "r²SCAN": -509}}, "meV_per_%_of_strain_under_uniaxial_stress": {"[1 0 0], [1 1 0], [0 1 0]": {"HSE06": -177, "DD-r²SCAN": -187, "r²SCAN": -182}}}}], "levels": [{"transition": "(+1/0)", "above_the_valence_band_eV": {"HSE06": 2.28, "DD-r²SCAN": 2.82, "r²SCAN": 1.76}, "growth_of_its_distance_from_the_valence_band_meV_per_GPa": {"HSE06": 10, "DD-r²SCAN": 10, "r²SCAN": 9}, "growth_of_its_distance_from_the_conduction_band_meV_per_GPa": {"HSE06": 34, "DD-r²SCAN": 33, "r²SCAN": 33}}, {"transition": "(0/-1)", "above_the_valence_band_eV": {"HSE06": 2.91, "DD-r²SCAN": 3.49, "r²SCAN": 2.43}, "growth_of_its_distance_from_the_valence_band_meV_per_GPa": {"HSE06": 11, "DD-r²SCAN": 11, "r²SCAN": 10}, "growth_of_its_distance_from_the_conduction_band_meV_per_GPa": {"HSE06": 33, "DD-r²SCAN": 33, "r²SCAN": 32}}], "agreement_of_the_methods": "Each of the defect's volumes and slopes has 3 methods. Of the 17 that aren't close to zero, they agree on every sign, and their range is a median 5% of the largest size. They agree on the order of the charges' volumes.", "series_in_HSE06": {"hydrostatic_pressure": {"volume_change_%": [-1.5, 0.0, 1.5], "pressure_GPa": [3.27, 0.0, -3.08], "band_gap_eV": [5.761, 5.623, 5.485], "charge_+1": {"change_in_formation_energy_meV": [327, 0, -321], "the_same_at_the_conduction_band_meV": [466, 0, -458], "mean_distance_from_Si_to_its_4_nearest_Al_Å": [2.312, 2.322, 2.332]}, "charge_0": {"change_in_formation_energy_meV": [360, 0, -353], "mean_distance_from_Si_to_its_4_nearest_Al_Å": [2.241, 2.25, 2.259]}, "charge_-1": {"change_in_formation_energy_meV": [392, 0, -387], "mean_distance_from_Si_to_its_4_nearest_Al_Å": [2.193, 2.202, 2.21]}, "(+1/0)_above_the_valence_band_eV": [2.316, 2.283, 2.251], "(0/-1)_above_the_valence_band_eV": [2.941, 2.908, 2.874]}, "biaxial_strain_on_(0 0 1)": {"strain_%": [-2.0, -1.0, 0.0, 1.0, 2.0], "stress_GPa": [-10.51, -5.05, 0.0, 4.65, 8.92], "volume_change_per_unit_strain": 1.42, "band_gap_eV": [6.014, 5.84, 5.623, 5.405, 5.189], "rise_of_the_valence_top_beyond_its_mean_slope_meV": [28, -2, 0, -4, -15], "charge_+1": {"change_in_formation_energy_meV": [346, 205, 0, -282, -571], "the_same_at_the_conduction_band_meV": [738, 422, 0, -500, -1005], "mean_distance_from_Si_to_its_4_nearest_Al_Å": [2.293, 2.304, 2.322, 2.334, 2.346]}, "charge_0": {"change_in_formation_energy_meV": [594, 307, 0, -392, -815], "mean_distance_from_Si_to_its_4_nearest_Al_Å": [2.231, 2.241, 2.25, 2.268, 2.28]}, "charge_-1": {"change_in_formation_energy_meV": [957, 499, 0, -498, -990], "mean_distance_from_Si_to_its_4_nearest_Al_Å": [2.183, 2.192, 2.202, 2.212, 2.223]}, "(+1/0)_above_the_valence_band_eV": [2.532, 2.386, 2.283, 2.173, 2.04], "(0/-1)_above_the_valence_band_eV": [3.271, 3.1, 2.908, 2.803, 2.733]}, "uniaxial_stress_along_[1 0 0]_unless_another_is_named": {"strain_%": [-1.0, 0.0, 1.0], "stress_GPa": [-3.53, 0.0, 3.35], "volume_change_per_unit_strain": 0.51, "band_gap_eV": [5.698, 5.623, 5.544], "charge_+1": {"direction": ["[1 0 0]", null, "[1 1 0]"], "change_in_formation_energy_meV": [44, 0, -137], "the_same_at_the_conduction_band_meV": [119, 0, -215], "mean_distance_from_Si_to_its_4_nearest_Al_Å": [2.318, 2.322, 2.327]}, "charge_0": {"direction": ["[1 0 0]", null, "[1 1 0]"], "change_in_formation_energy_meV": [54, 0, -155], "mean_distance_from_Si_to_its_4_nearest_Al_Å": [2.247, 2.25, 2.254]}, "charge_-1": {"change_in_formation_energy_meV": [173, 0, -181], "mean_distance_from_Si_to_its_4_nearest_Al_Å": [2.198, 2.202, 2.205]}, "(+1/0)_above_the_valence_band_eV": [2.293, 2.283, 2.265], "(0/-1)_above_the_valence_band_eV": [3.027, 2.908, 2.882]}}, "run_times": ["HSE06 relaxation and search for lower states of the perfect supercell, in the DFT code (300 atoms): 30 s on one H100.", "HSE06 relaxation and search for lower states, in the DFT code, 4 runs (300 atoms): 28 to 60 s each on one H200.", "HSE06 relaxations and searches for lower states under strain of the perfect supercell, in the DFT code, 4 runs (300 atoms): 50 to 97 s each on one H200.", "HSE06 relaxations and searches for lower states under strain, in the DFT code, 3 runs (300 atoms): 179 to 248 s each on one H200.", "DD-r²SCAN relaxation and search for lower states of the perfect supercell, in the DFT code (300 atoms): 43 s on one H200.", "DD-r²SCAN relaxation and search for lower states, in the DFT code, 3 runs (300 atoms): 48 to 66 s each on one H200.", "r²SCAN relaxation and search for lower states of the perfect supercell, in the DFT code (300 atoms): 66 s on 16 vCPUs (AMD EPYC).", "r²SCAN relaxation and search for lower states, in the DFT code, 3 runs (300 atoms): 158 to 250 s each on 16 vCPUs (AMD EPYC)."]}